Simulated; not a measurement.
{"formula": "Ta6MnIn", "space_group": "Pm-3", "property": "magnetic ground state among collinear orders", "method": {"name": "r²SCAN", "program": "dft", "known_error": "On metals of V to Ni other than oxides and halides in our tests, it told rightly whether a magnet has a net moment or is an antiferromagnet in 82 of 96, made strong magnets' net moments 14% too large on average, and gave moments to 13 of 22 that have no magnetic order. Its competing phases and elements may have used any of our builds. Put on one zero, their energies agreed within 0.13 meV per atom in nine of ten, but about one magnetic run in fifty ended in another state."}, "notes": ["The moments are spins alone, and a site's is that within a sphere whose radius is about 0.4 of its atom's shortest bond.", "The values with spin–orbit coupling rest on a further run, with no atom moved and the spins started along c. All the others leave it out.", "The polarisation is averaged over about 0.1 eV.", "Moments that are too large can reverse the polarisation's sign, as they do in iron.", "In our tests r²SCAN made most magnetic metals' net moments too large, a few by over half. A weak moment can be several times too large, and even a large one may not be real."], "caution": "Some of these results are doubtful; see the notes after them.", "structure": {"cell": {"a": 5.223}, "sites": [["Ta", "6f", 0.2445, 0, 0.5], ["Mn", "1a", 0, 0, 0], ["In", "1b", 0.5, 0.5, 0.5]], "relaxed_in": "r²SCAN", "starting_structure": "a guess, made by putting other elements into a known structure and scaling its cell"}, "values": {"magnetic_order": "ferrimagnetic", "kind_of_order_is_decided_in_this_method": true, "net_moment_μB_per_formula_unit": 0.66, "magnetisation_T": 0.054, "site_moments_μB": {"Ta": -0.21, "Mn": 3.22}, "spin_polarisation_at_fermi_level_percent": 12, "with_spin_orbit": {"sizes_of_spin_moments_μB": {"Ta": 0.21, "Mn": 3.21}, "net_spin_moment_μB_per_formula_unit": 0.72}, "without_it_on_the_same_k_points": {"sizes_of_spin_moments_μB": {"Ta": 0.21, "Mn": 3.21}, "net_spin_moment_μB_per_formula_unit": 0.66}, "list_of_orders": [{"order": "parallel spins on Mn", "energy_meV_per_magnetic_atom": 0}, {"order": "spins opposed in 1/6 of the Mn–Mn pairs at 5.22 Å", "energy_meV_per_magnetic_atom": 87}, {"order": "spins opposed in 1/3 of the Mn–Mn pairs at 5.22 Å", "energy_meV_per_magnetic_atom": 146}, {"order": "spins opposed in all of the Mn–Mn pairs at 5.22 Å", "energy_meV_per_magnetic_atom": 171}]}, "ground_state": {"method": "r²SCAN", "program": "dft", "energy_above_hull_meV_per_atom": 67}, "notes_on_the_results": {"notes": ["By their coarse meshes of k-points, the list's energies can be several meV off.", "The sites' moments are largely cancelled by an opposed spin that is spread over the other atoms and between them.", "This is the lowest state found from five collinear starts. The list's distances and energies, per Mn, are from rougher runs with fewer k-points, on the structure relaxed from parallel spins. With the two compared states relaxed and with the full k-points, the best other state of short period whose large spins aren't parallel (spins opposed in 1/3 of the pairs at 5.22 Å) lies 132 meV per Mn higher. An order that turns over less often, as with two layers up and two down, or unevenly, as with one spin in four, lies closer to parallel spins, at +87 meV per Mn in the rougher runs, but isn't counted as the best other state. The list leaves out further states, from +182 up."]}}